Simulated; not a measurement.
{"material": "Pmc2₁ AlInN₂(110) [wurtzite (10-10)] on P2₁/c GeS₂(001)", "family": "junctions of semiconductors and insulators", "design": {"substrate": "GeS2", "film": "AlInN2", "fit": 1}, "method": "One abrupt interface between two stoichiometric slabs in vacuum, at 0 K, with the film strained to the substrate. Indices are on the axes of each space group's standard setting. Each crystal was relaxed beforehand in r²SCAN+rVV10 in VASP. The learned potential PET-MAD ranked its faces and endings, and with D3 chose the arrangement, and but for magnetic metals and some other magnets set the film's thinning and inner displacements and each slab's far face, which DFT holds as they are. r²SCAN+rVV10 in our DFT code (PAW, 480 eV, dipole correction) relaxed up to 6 Å on each side of the interface, and the same atoms of each slab alone, for up to three pairs of endings. The values are those of the pair with the highest work of separation less the cost of its two cuts, which is the potential's less what the bare slabs gain in DFT. Band edges are those of the unstrained bulk crystals in HSE06, plus any spin–orbit shift from r²SCAN in VASP, lined up by the atoms' potentials in each slab's middle, and followed to the interface along any field there.", "check_against_measurements": {"summary": "The valence offsets were compared with published measurements on 103 pairs, whatever face was measured, and the conduction offsets on 40, many of them derived from measured gaps. They were 0.91 and 0.93 eV off (root mean square). Half of the valence offsets were within 0.38 eV, but 19 missed by over 1 eV, and the worst by 3.9 eV. Sorted afterwards, those with a face that is said to be made neutral by a partly filled plane, or with a warning of a field, did no better than predicting no change, and those with a gap of over 6 eV were about 1.2 eV off. The work and the dipole are unchecked. About a fifth of the library was added after this comparison: most of its magnets, ordered alloys and semimetals, every crystal of over 24 atoms, and those with Pr, Nd or a noble gas.", "properties": {"valence offset": {"bar": "missed, with a mean error in a change of 0.92 eV, against a bar of 0.35 and 1.76 for predicting no change", "least_change_taken_as_resolved": "0.95 eV"}, "conduction offset": {"bar": "missed, with a mean error in a change of 0.70 eV, against a bar of 0.35 and 1.42 for predicting no change", "least_change_taken_as_resolved": "0.95 eV"}}}, "warnings": ["Only those faces of GeS₂ that have small cells were tried, so it may have one of lower energy.", "AlInN₂ is a small ordered cell, which stands for a crystal whose mixed atoms are usually disordered. Its gap and band edges may differ from a random one's by a few tenths of an eV.", "Nothing tests how far the two crystals would react in time, or whether this interface could be grown. Other faces, endings or oxygen contents can give very different values."], "caution": "Some of these results are doubtful; see the notes after them.", "substrate": {"formula": "GeS2", "space_group": "P2_1/c", "lattice_lengths_A": [6.717, 16.117, 11.461], "face": "(001)", "cells_in_the_ending": 1, "outer_planes_before_relaxing": "S₅, S at 0.5 Å, Ge₄S₂ at 1.3 Å, Ge₄S₂ at 2.2 Å", "on_the_relaxed_bare_face": "each element's outermost atom lies at a depth of 0.0 Å for S and 1.3 Å for Ge", "hse06_gap_eV": 3.46, "r2scan_rvv10_gap_without_spin_orbit_coupling_eV": 2.72, "spin_orbit_coupling_included": true, "bare_ionisation_energy_eV": 7.13, "bare_electron_affinity_eV": 3.67}, "film": {"formula": "AlInN2", "space_group": "Pmc2_1", "lattice_lengths_A": [3.288, 5.762, 5.368], "face": "(110)", "cells_in_the_ending": 1, "outer_planes_before_relaxing": "AlInN₂, AlInN₂ at 1.0 Å, AlInN₂ at 2.9 Å", "on_the_relaxed_bare_face": "each element's outermost atom lies at a depth of 0.0 Å for N, 0.1 Å for In and 0.3 Å for Al", "note": "The lattice lengths are the unstrained crystal's, and the bare levels the strained film's.", "hse06_gap_eV": 2.51, "r2scan_rvv10_gap_without_spin_orbit_coupling_eV": 1.75, "spin_orbit_coupling_included": true, "bare_ionisation_energy_eV": 6.1, "bare_electron_affinity_eV": 3.58}, "fit": "3 cells of AlInN₂(110) on 1 of GeS₂(001), with [1-10] along [100], in 108.3 Å² and 264 atoms; the film is strained by +1.2% and +0.1% in the plane and −0.4% along its normal", "values": {"valence_offset_eV": 0.97, "conduction_offset_eV": 0.03, "work_of_separation_J_per_m2": 0.62, "shortest_distance_across_A": 1.9, "interface_dipole_eV": -0.05, "alignment": "between types I and II, as the two conduction edges are nearly level"}, "standard_errors": {}, "definitions": {"valence_offset_eV": "The film's valence edge less the substrate's.", "conduction_offset_eV": "The film's conduction edge less the substrate's.", "work_of_separation_J_per_m2": "The energy to part the interface into two relaxed slabs, with the film still strained.", "shortest_distance_across_A": "The shortest distance between an atom of the substrate and one of the film.", "interface_dipole_eV": "How far joining raises the film's levels against the substrate's, from where a common vacuum level puts them."}, "search": ["the learned potential PET-MAD, with D3's dispersion, relaxed 32 placings, and has a work of separation of 0.64 J/m² for this one", "GeS₂ ends, before relaxing and in one cell of its face, in S₅, S at 0.5 Å, Ge₄S₂ at 1.3 Å, Ge₄S₂ at 2.2 Å", "AlInN₂ ends, before relaxing and in one cell of its face, in AlInN₂, AlInN₂ at 1.0 Å, AlInN₂ at 2.9 Å", "AlInN₂'s indices are on its ordered cell's axes, and its (110) is the (10-10) face of its parent wurtzite"], "other_endings": [], "bonding": "shortest distance across 1.90 Å (N–Ge, the film's atom first); contacts within 1.17 times their covalent radii and 0.7 Å of both atoms' shortest: N–Ge 0.9 per nm² at 1.90 Å, Al–S 1.8 per nm² at 2.36–2.42 Å, In–S 0.9 per nm² at 2.71 Å", "structure": {"cell_A": [[6.717, 0.0, 0.0], [0.0, 16.117, 0.0], [0.0, 0.0, 53.76]], "symbols": "S S S S S S S Ge S Ge Ge Ge Ge Ge Ge S Ge S S S S S S S S S S S S S S Ge S Ge Ge Ge Ge Ge Ge S Ge S S S S S S S S S S S S S S Ge S Ge Ge Ge Ge Ge Ge S Ge S S S S S S S S S S S S S S Ge S Ge Ge Ge Ge Ge Ge S Ge S S S S S S S N In Al N N Al In N N In Al N N Al In N N In Al N N Al In N N In Al N N Al In N N In Al N N Al In N N In Al N N Al In N N In Al N N Al In N N In Al N N Al In N N In Al N N Al In N N In Al N N Al In N N In Al N N Al In N N In Al N N Al In N N In Al N N Al In N N In Al N N Al In N N In Al N N Al In N N In Al N N Al In N N In Al N N Al In N N In Al N N Al In N N In Al N N Al In N N In Al N N Al In N N In Al N N Al In N", "substrate_atoms": 96, "positions_from_the_learned_potential_A": [[4.19, 5.24, 6.52], [0.81, 5.28, 6.53], [2.17, 1.76, 6.68], [5.54, 8.61, 6.8], [1.5, 14.32, 6.88], [4.84, 12.15, 6.96], [4.79, 15.66, 7.8], [2.59, 16.02, 7.83], [1.43, 10.85, 7.87], [2.5, 5.55, 7.93], [5.95, 10.47, 7.94], [5.85, 4.9, 7.95], [1.46, 12.94, 8.61], [1.34, 2.41, 8.65], [4.8, 13.6, 8.63], [5.87, 2.81, 8.71], [4.72, 7.97, 8.79], [2.52, 7.59, 8.83], [2.47, 4.09, 9.59], [5.81, 6.24, 9.71], [1.76, 0.55, 9.8], [5.15, 9.83, 9.92], [6.5, 13.31, 10.02], [3.11, 13.29, 10.04], [4.13, 2.71, 12.32], [0.73, 2.72, 12.34], [2.06, 6.24, 12.41], [5.47, 15.53, 12.59], [1.42, 9.82, 12.61], [4.75, 11.99, 12.77], [4.7, 8.47, 13.5], [2.5, 8.1, 13.55], [1.36, 13.26, 13.65], [2.43, 2.44, 13.72], [5.88, 13.65, 13.73], [5.77, 3.1, 13.75], [1.38, 11.16, 14.37], [1.26, 5.59, 14.4], [4.72, 10.5, 14.4], [5.79, 5.2, 14.47], [4.64, 0.04, 14.57], [2.45, 0.41, 14.63], [2.4, 3.93, 15.36], [5.72, 1.76, 15.52], [1.68, 7.47, 15.53], [5.08, 14.3, 15.72], [6.42, 10.77, 15.79], [3.02, 10.77, 15.81], [4.04, 5.35, 18.05], [0.64, 5.34, 18.07], [1.98, 1.82, 18.14], [5.38, 8.65, 18.32], [1.33, 14.36, 18.34], [4.66, 12.19, 18.5], [4.61, 15.71, 19.23], [2.42, 16.08, 19.28], [1.27, 10.92, 19.38], [2.34, 5.62, 19.45], [5.8, 10.52, 19.46], [5.68, 4.96, 19.48], [1.29, 13.01, 20.1], [1.18, 2.46, 20.13], [4.63, 13.68, 20.13], [5.7, 2.86, 20.2], [4.56, 8.02, 20.3], [2.36, 7.65, 20.36], [2.31, 4.13, 21.09], [5.64, 6.3, 21.25], [1.59, 0.59, 21.26], [5.0, 9.88, 21.45], [6.33, 13.4, 21.52], [2.93, 13.41, 21.54], [3.98, 2.58, 23.94], [0.56, 2.4, 24.06], [1.76, 5.95, 23.78], [5.61, 15.49, 25.44], [1.14, 9.74, 23.97], [4.84, 11.88, 24.31], [4.43, 8.29, 24.34], [2.28, 7.93, 24.63], [0.96, 12.85, 26.37], [2.34, 2.2, 25.37], [5.56, 13.34, 25.82], [5.6, 3.08, 25.36], [1.11, 10.61, 26.03], [1.14, 5.4, 25.87], [4.52, 10.1, 25.64], [5.66, 5.21, 25.99], [4.3, 15.91, 27.33], [2.25, 0.29, 26.49], [2.2, 3.74, 26.97], [5.49, 1.98, 27.3], [1.92, 7.26, 26.79], [4.08, 13.51, 27.46], [6.12, 9.76, 27.13], [2.94, 10.25, 27.2], [2.55, 2.52, 47.2], [2.62, 4.56, 47.19], [6.04, 4.54, 46.94], [6.21, 2.81, 47.24], [0.84, 5.48, 46.52], [0.94, 7.38, 46.44], [4.44, 7.39, 46.47], [4.45, 5.21, 46.29], [0.88, 2.47, 44.51], [0.99, 4.65, 44.45], [4.39, 4.63, 44.42], [4.54, 2.76, 44.4], [5.9, 5.44, 43.64], [6.01, 7.33, 43.56], [2.75, 7.36, 43.54], [2.82, 5.17, 43.48], [5.96, 2.45, 41.7], [6.04, 4.63, 41.66], [2.75, 4.65, 41.62], [2.88, 2.76, 41.54], [4.26, 5.42, 40.8], [4.37, 7.31, 40.72], [1.08, 7.35, 40.67], [1.16, 5.16, 40.63], [4.31, 2.45, 38.86], [4.39, 4.63, 38.82], [1.1, 4.65, 38.78], [1.23, 2.76, 38.69], [2.61, 5.42, 37.95], [2.72, 7.31, 37.87], [6.15, 7.35, 37.83], [6.23, 5.16, 37.79], [2.66, 2.45, 36.02], [2.74, 4.63, 35.98], [6.17, 4.65, 35.93], [6.3, 2.76, 35.85], [0.96, 5.42, 35.11], [1.07, 7.31, 35.03], [4.5, 7.35, 34.99], [4.58, 5.16, 34.95], [1.01, 2.46, 33.17], [1.07, 4.66, 33.1], [4.53, 4.64, 33.09], [4.63, 2.75, 33.0], [6.0, 5.44, 32.25], [6.15, 7.31, 32.22], [2.83, 7.3, 32.19], [2.94, 5.12, 32.15], [6.09, 2.5, 30.37], [6.11, 4.7, 30.18], [2.88, 4.69, 30.22], [2.98, 2.77, 30.07], [4.33, 5.5, 29.45], [4.49, 7.24, 29.73], [1.19, 7.31, 29.39], [1.28, 5.24, 29.5], [2.55, 13.26, 47.2], [2.62, 15.31, 47.19], [6.04, 15.28, 46.94], [6.21, 13.55, 47.24], [0.84, 0.11, 46.52], [0.94, 2.01, 46.44], [4.44, 2.01, 46.47], [4.45, 15.96, 46.29], [0.88, 13.21, 44.51], [0.99, 15.39, 44.45], [4.39, 15.38, 44.42], [4.54, 13.51, 44.4], [5.9, 0.07, 43.64], [6.01, 1.96, 43.56], [2.75, 1.99, 43.54], [2.82, 15.92, 43.48], [5.96, 13.19, 41.7], [6.04, 15.38, 41.66], [2.75, 15.39, 41.62], [2.88, 13.51, 41.54], [4.26, 0.05, 40.8], [4.37, 1.94, 40.72], [1.08, 1.98, 40.67], [1.16, 15.91, 40.63], [4.31, 13.19, 38.86], [4.39, 15.38, 38.82], [1.1, 15.39, 38.78], [1.23, 13.51, 38.69], [2.61, 0.05, 37.95], [2.72, 1.94, 37.87], [6.15, 1.98, 37.83], [6.23, 15.91, 37.79], [2.66, 13.19, 36.02], [2.74, 15.38, 35.98], [6.17, 15.39, 35.93], [6.3, 13.51, 35.85], [0.96, 0.05, 35.11], [1.07, 1.94, 35.03], [4.5, 1.98, 34.99], [4.58, 15.91, 34.95], [1.0, 13.24, 33.18], [1.09, 15.43, 33.09], [4.52, 15.4, 33.09], [4.62, 13.51, 33.01], [5.99, 0.08, 32.23], [6.15, 1.96, 32.21], [2.84, 2.0, 32.12], [2.98, 15.94, 32.1], [6.09, 13.28, 30.36], [6.16, 15.43, 30.23], [2.82, 15.42, 30.25], [2.93, 13.55, 30.19], [4.33, 0.1, 29.21], [4.54, 2.0, 29.48], [1.17, 1.93, 29.24], [1.28, 15.99, 29.46], [2.55, 7.89, 47.2], [2.62, 9.93, 47.19], [6.04, 9.91, 46.94], [6.21, 8.18, 47.24], [0.84, 10.86, 46.52], [0.94, 12.75, 46.44], [4.44, 12.76, 46.47], [4.45, 10.59, 46.29], [0.88, 7.84, 44.51], [0.99, 10.02, 44.45], [4.39, 10.01, 44.42], [4.54, 8.13, 44.4], [5.9, 10.81, 43.64], [6.01, 12.71, 43.56], [2.75, 12.74, 43.54], [2.82, 10.54, 43.48], [5.96, 7.82, 41.7], [6.04, 10.01, 41.66], [2.75, 10.02, 41.62], [2.88, 8.13, 41.54], [4.26, 10.8, 40.8], [4.37, 12.68, 40.72], [1.08, 12.72, 40.67], [1.16, 10.54, 40.63], [4.31, 7.82, 38.86], [4.39, 10.01, 38.82], [1.1, 10.02, 38.78], [1.23, 8.13, 38.69], [2.61, 10.8, 37.95], [2.72, 12.68, 37.87], [6.15, 12.72, 37.83], [6.23, 10.54, 37.79], [2.66, 7.82, 36.02], [2.74, 10.01, 35.98], [6.17, 10.02, 35.93], [6.3, 8.13, 35.85], [0.96, 10.8, 35.11], [1.07, 12.68, 35.03], [4.5, 12.72, 34.99], [4.58, 10.54, 34.95], [1.0, 7.84, 33.18], [1.06, 10.02, 33.12], [4.52, 10.02, 33.11], [4.64, 8.12, 33.01], [6.0, 10.83, 32.29], [6.14, 12.7, 32.22], [2.82, 12.68, 32.18], [2.93, 10.52, 32.21], [6.09, 7.91, 30.36], [6.11, 10.09, 30.24], [2.88, 10.06, 30.33], [2.98, 8.17, 30.18], [4.32, 10.89, 29.59], [4.48, 12.67, 29.61], [1.18, 12.66, 29.33], [1.29, 10.6, 29.54]], "relaxed_positions_A": [[4.19, 5.24, 6.52], [0.81, 5.28, 6.53], [2.17, 1.76, 6.68], [5.54, 8.61, 6.8], [1.5, 14.32, 6.88], [4.84, 12.15, 6.96], [4.79, 15.66, 7.8], [2.59, 16.02, 7.83], [1.43, 10.85, 7.87], [2.5, 5.55, 7.93], [5.95, 10.47, 7.94], [5.85, 4.9, 7.95], [1.46, 12.94, 8.61], [1.34, 2.41, 8.65], [4.8, 13.6, 8.63], [5.87, 2.81, 8.71], [4.72, 7.97, 8.79], [2.52, 7.59, 8.83], [2.47, 4.09, 9.59], [5.81, 6.24, 9.71], [1.76, 0.55, 9.8], [5.15, 9.83, 9.92], [6.5, 13.31, 10.02], [3.11, 13.29, 10.04], [4.13, 2.71, 12.32], [0.73, 2.72, 12.34], [2.06, 6.24, 12.41], [5.47, 15.53, 12.59], [1.42, 9.82, 12.61], [4.75, 11.99, 12.77], [4.7, 8.47, 13.5], [2.5, 8.1, 13.55], [1.36, 13.26, 13.65], [2.43, 2.44, 13.72], [5.88, 13.65, 13.73], [5.77, 3.1, 13.75], [1.38, 11.16, 14.37], [1.26, 5.59, 14.4], [4.72, 10.5, 14.4], [5.79, 5.2, 14.47], [4.64, 0.04, 14.57], [2.45, 0.41, 14.63], [2.4, 3.93, 15.36], [5.72, 1.76, 15.52], [1.68, 7.47, 15.53], [5.08, 14.3, 15.72], [6.42, 10.77, 15.79], [3.02, 10.77, 15.81], [4.04, 5.35, 18.05], [0.64, 5.34, 18.07], [1.98, 1.82, 18.14], [5.38, 8.65, 18.32], [1.33, 14.36, 18.34], [4.66, 12.19, 18.5], [4.61, 15.71, 19.23], [2.42, 16.08, 19.28], [1.27, 10.92, 19.38], [2.34, 5.62, 19.45], [5.8, 10.52, 19.46], [5.68, 4.96, 19.48], [1.29, 13.01, 20.1], [1.18, 2.46, 20.13], [4.63, 13.68, 20.13], [5.7, 2.86, 20.2], [4.56, 8.02, 20.3], [2.36, 7.65, 20.36], [2.31, 4.13, 21.09], [5.64, 6.3, 21.25], [1.59, 0.59, 21.26], [5.0, 9.88, 21.45], [6.33, 13.4, 21.52], [2.93, 13.41, 21.54], [3.98, 2.61, 23.93], [0.56, 2.41, 24.04], [1.76, 5.91, 23.82], [5.62, 15.49, 25.45], [1.12, 9.71, 23.95], [4.82, 11.88, 24.29], [4.42, 8.28, 24.3], [2.27, 7.9, 24.64], [0.95, 12.84, 26.32], [2.33, 2.21, 25.37], [5.53, 13.34, 25.81], [5.59, 3.09, 25.35], [1.1, 10.59, 26.03], [1.15, 5.4, 25.93], [4.5, 10.1, 25.61], [5.66, 5.22, 25.98], [4.29, 15.91, 27.32], [2.25, 0.26, 26.42], [2.19, 3.73, 27.01], [5.5, 1.98, 27.28], [1.93, 7.28, 26.81], [4.06, 13.51, 27.45], [6.1, 9.76, 27.11], [2.93, 10.25, 27.2], [2.55, 2.52, 47.21], [2.62, 4.56, 47.2], [6.05, 4.54, 46.94], [6.21, 2.81, 47.24], [0.84, 5.49, 46.52], [0.94, 7.38, 46.44], [4.44, 7.39, 46.47], [4.45, 5.22, 46.3], [0.88, 2.47, 44.52], [0.99, 4.65, 44.46], [4.4, 4.64, 44.42], [4.54, 2.76, 44.41], [5.91, 5.44, 43.65], [6.01, 7.34, 43.56], [2.75, 7.37, 43.55], [2.82, 5.17, 43.48], [5.96, 2.45, 41.71], [6.04, 4.64, 41.67], [2.75, 4.65, 41.63], [2.88, 2.76, 41.55], [4.26, 5.43, 40.8], [4.37, 7.31, 40.72], [1.09, 7.35, 40.68], [1.16, 5.17, 40.64], [4.31, 2.45, 38.87], [4.39, 4.64, 38.83], [1.1, 4.65, 38.78], [1.23, 2.76, 38.7], [2.61, 5.43, 37.96], [2.72, 7.31, 37.88], [6.15, 7.35, 37.84], [6.23, 5.17, 37.8], [2.66, 2.45, 36.02], [2.74, 4.64, 35.98], [6.17, 4.65, 35.94], [6.3, 2.76, 35.86], [0.96, 5.43, 35.11], [1.08, 7.31, 35.04], [4.5, 7.35, 34.99], [4.58, 5.17, 34.95], [1.01, 2.46, 33.17], [1.06, 4.66, 33.11], [4.53, 4.65, 33.1], [4.64, 2.76, 33.01], [6.0, 5.44, 32.25], [6.15, 7.31, 32.23], [2.84, 7.31, 32.2], [2.94, 5.13, 32.14], [6.1, 2.5, 30.37], [6.1, 4.7, 30.18], [2.88, 4.7, 30.21], [2.98, 2.78, 30.07], [4.32, 5.51, 29.42], [4.49, 7.24, 29.72], [1.2, 7.3, 29.42], [1.27, 5.23, 29.44], [2.55, 13.27, 47.21], [2.62, 15.31, 47.2], [6.05, 15.29, 46.94], [6.21, 13.56, 47.24], [0.84, 0.11, 46.52], [0.94, 2.01, 46.44], [4.44, 2.02, 46.47], [4.45, 15.96, 46.3], [0.88, 13.21, 44.52], [0.99, 15.39, 44.46], [4.4, 15.38, 44.42], [4.54, 13.51, 44.41], [5.91, 0.07, 43.65], [6.01, 1.96, 43.56], [2.75, 1.99, 43.55], [2.82, 15.92, 43.48], [5.96, 13.2, 41.71], [6.04, 15.38, 41.67], [2.75, 15.39, 41.63], [2.88, 13.51, 41.55], [4.26, 0.06, 40.8], [4.37, 1.94, 40.72], [1.09, 1.98, 40.68], [1.16, 15.91, 40.64], [4.31, 13.2, 38.87], [4.39, 15.38, 38.83], [1.1, 15.39, 38.78], [1.23, 13.51, 38.7], [2.61, 0.06, 37.96], [2.72, 1.94, 37.88], [6.15, 1.98, 37.84], [6.23, 15.91, 37.8], [2.66, 13.2, 36.02], [2.74, 15.38, 35.98], [6.17, 15.39, 35.94], [6.3, 13.51, 35.86], [0.96, 0.06, 35.11], [1.08, 1.94, 35.04], [4.5, 1.98, 34.99], [4.58, 15.91, 34.95], [1.0, 13.25, 33.19], [1.09, 15.43, 33.1], [4.52, 15.4, 33.09], [4.63, 13.52, 33.0], [5.99, 0.08, 32.23], [6.15, 1.96, 32.21], [2.84, 2.01, 32.13], [2.98, 15.94, 32.09], [6.09, 13.28, 30.35], [6.15, 15.42, 30.22], [2.81, 15.43, 30.25], [2.93, 13.56, 30.18], [4.32, 0.11, 29.19], [4.54, 2.0, 29.5], [1.17, 1.94, 29.26], [1.27, 15.99, 29.44], [2.55, 7.89, 47.21], [2.62, 9.94, 47.2], [6.05, 9.91, 46.94], [6.21, 8.18, 47.24], [0.84, 10.86, 46.52], [0.94, 12.76, 46.44], [4.44, 12.76, 46.47], [4.45, 10.59, 46.3], [0.88, 7.84, 44.52], [0.99, 10.02, 44.46], [4.4, 10.01, 44.42], [4.54, 8.14, 44.41], [5.91, 10.82, 43.65], [6.01, 12.71, 43.56], [2.75, 12.74, 43.55], [2.82, 10.55, 43.48], [5.96, 7.82, 41.71], [6.04, 10.01, 41.67], [2.75, 10.02, 41.63], [2.88, 8.14, 41.55], [4.26, 10.8, 40.8], [4.37, 12.69, 40.72], [1.09, 12.72, 40.68], [1.16, 10.54, 40.64], [4.31, 7.82, 38.87], [4.39, 10.01, 38.83], [1.1, 10.02, 38.78], [1.23, 8.14, 38.7], [2.61, 10.8, 37.96], [2.72, 12.69, 37.88], [6.15, 12.72, 37.84], [6.23, 10.54, 37.8], [2.66, 7.82, 36.02], [2.74, 10.01, 35.98], [6.17, 10.02, 35.94], [6.3, 8.14, 35.86], [0.96, 10.8, 35.11], [1.08, 12.69, 35.04], [4.5, 12.72, 34.99], [4.58, 10.54, 34.95], [1.0, 7.83, 33.19], [1.05, 10.02, 33.13], [4.52, 10.03, 33.12], [4.64, 8.13, 33.01], [6.0, 10.84, 32.3], [6.15, 12.71, 32.22], [2.83, 12.69, 32.18], [2.93, 10.52, 32.21], [6.09, 7.9, 30.37], [6.09, 10.08, 30.25], [2.87, 10.07, 30.33], [2.98, 8.17, 30.19], [4.31, 10.89, 29.57], [4.48, 12.66, 29.61], [1.18, 12.64, 29.33], [1.29, 10.58, 29.52]], "largest_force_eV_per_A": 0.013}, "notes_on_the_results": {"warnings": ["The joined cell has rearranged, moving an atom of S in GeS₂ by 1.4 Å, and another search could end elsewhere."]}, "run_times": ["structure search with the learned potential PET-MAD and D3 (264 atoms): 930 s on 16 vCPUs (AMD EPYC).", "r²SCAN+rVV10 potentials and edges of a bulk crystal in our DFT code, 2 runs (8 to 48 atoms): 5 to 17 s each on 16 vCPUs (AMD EPYC).", "HSE06 band edges of a bulk crystal in our DFT code (48 atoms): 70 s on 60 vCPUs (Intel Xeon).", "HSE06 band edges of a bulk crystal in our DFT code (8 atoms): 9 s on 16 vCPUs (AMD EPYC).", "r²SCAN+rVV10 relaxation of a slab in our DFT code (264 atoms): 901 s on 60 vCPUs (Intel Xeon).", "r²SCAN+rVV10 single point of a slab in our DFT code (264 atoms): 305 s on 60 vCPUs (Intel Xeon).", "r²SCAN+rVV10 relaxation of a slab in our DFT code, 2 runs (96 to 168 atoms): 112 to 195 s each on 16 vCPUs (Intel Xeon).", "r²SCAN+rVV10 single point of a slab in our DFT code, 2 runs (96 to 168 atoms): 73 to 127 s each on 16 vCPUs (Intel Xeon)."]}